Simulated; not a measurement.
{"formula": "Cr2ZrO8", "space_group": "Pmn2_1", "property": "effective masses", "method": {"name": "r²SCAN without spin–orbit coupling or phonons, as the bare bands' conductivity masses, averaged over each edge's carriers at 300 K", "program": "The DFT code and BoltzTraP2 26.3.1", "known_error": "We have no test on bands as narrow as its holes', whose masses depend strongly on the functional, and whose real carriers often hop as small polarons, while in our tests the electrons' masses of 12 semiconductors were 8% off HSE06's."}, "notes": ["A carrier's mass is the harmonic mean over directions.", "The distance to the next band is the least at one k-point, among the states within 0.1 eV of the edge.", "Coordinates of k are in the reciprocal axes of the conventional cell.", "The remaining notes are on the crystal's structure and ground state.", "In a chromate or an alkali metal's vanadate, the gap in r²SCAN can be too wide, as four were by 15 to 23% in our tests."], "values": {"electron_mass_mₑ": 2.6, "electron_masses_by_direction_mₑ": {"along a": 1.9, "along c": 2.3, "along b": 4.7}, "electron_density_of_states_mass_mₑ": 4.3, "effective_density_of_conduction_states_at_300_K_per_cm3": 2.3e+20, "conduction_bottom_at": "near k = (0.2, 0.5, 0)", "distance_to_the_next_conduction_band_eV": 0.0, "hole_mass_mₑ": 5.4, "hole_masses_by_direction_mₑ": {"along a": 3.4, "along c": 6.3, "along b": 9.6}, "hole_density_of_states_mass_mₑ": 6.8, "effective_density_of_valence_states_at_300_K_per_cm3": 4.5e+20, "valence_top_at": "Γ", "distance_to_the_next_valence_band_eV": 0.0}, "structure": {"cell": {"a": 5.68, "b": 7.622, "c": 8.814}, "sites": [["Cr", "2a", 0, 0.0369, 0], ["Cr", "2a", 0, 0.5852, 0.3233], ["Zr", "2a", 0, 0.2459, 0.6178], ["O", "2a", 0, 0.1021, 0.8203], ["O", "2a", 0, 0.1996, 0.1077], ["O", "2a", 0, 0.4018, 0.4266], ["O", "2a", 0, 0.7477, 0.4317], ["O", "4b", 0.2377, 0.9144, 0.0341], ["O", "4b", 0.2401, 0.5943, 0.2154]], "relaxed_in": "r²SCAN", "starting_structure": "a guess, made by putting other elements into another crystal's structure, and relaxing or resizing it with learned potentials"}, "ground_state": {"method": "r²SCAN", "program": "dft", "energy_above_hull_meV_per_atom": 0, "magnetic_order": "none"}, "run_times": {"this_property": ["r²SCAN single point with band energies, 6 runs (22 atoms, 24 k-points): from 17 s (bands at 36 k-points) to 68 s (bands at 248 k-points) on 16 vCPUs (AMD EPYC), summing to 4.1 min.", "r²SCAN single point with band energies (22 atoms, 24 k-points, bands at 1 k-point): 16 s on 4 vCPUs (AMD EPYC).", "BoltzTraP2, band interpolation and Boltzmann transport (22 atoms, 12 bands, 563 irreducible k-points): 15 s on 4 vCPUs (AMD EPYC).", "Together these used 68 vCPU-minutes."]}}